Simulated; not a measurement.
{"property": "nucleation of a metal on a surface: a small cluster, flat against heaped", "metal": "W", "atoms": 6, "substrate": "bare IrO₂(110)", "series": ["W clusters on bare IrO₂(110), by the number of atoms", "Clusters of 6 atoms on bare IrO₂(110), by the metal", "Clusters of 6 W atoms, by the substrate"], "slab": "The slab was cut from the bulk crystal, with 3 trilayers. The lowest is held at the bulk's places. Its cell has 108 atoms. This thin slab shears by about 0.2 Å across its rows, which a thick one may not.", "method": "Plane-wave PAW DFT, with a dipole correction, a 3×3 k-mesh and 0.15 eV of Gaussian smearing, from which the energies are extrapolated to none. r²SCAN+rVV10 (cutoff 570 eV) chose the structures. RPBE (510 eV) and PBEsol (510 eV) relaxed those again wherever they give a value, with no wider search. All are on r²SCAN+rVV10's lattice. In the DFT code each final energy had a search for lower electronic states with collinear spins, which doesn't try every magnetic order. There is no spin–orbit, zero-point or thermal term, and no vibrations were calculated. The free atom is in each method's lowest state, which needn't be the real atom's.", "search": "The learned potentials PET-MAD-S v1.6.0 and PET-OMat-S v1.0.0 (with D3) and a third one relaxed 510 random, grown and altered starts, and any that split or came within 4.3 Å of its periodic image was dropped. r²SCAN+rVV10 at 450 eV on a 2×2 k-mesh shifted off Γ began to relax 28 of their low structures, and went on with 9, of which 4 had the full settings. A potential also chose some of the relaxations' steps, but every structure here ends on DFT's own forces (at most 0.06 eV/Å, or 0.08 in the other relaxed methods).", "definitions": "A cluster is heaped if an atom sits on top of others, or stands over 1.2 Å above one and clearly further from the slab, so an upright one counts. Any other is called flat, and can be tilted, puckered or even three-dimensional. Either may be a saddle. One under which a bond of the slab has parted counts apart, as reacted. Reactions, alloying and defects weren't searched for. But for their difference, the energies are of the lower of flat and heaped, and a positive binding is a gain.", "known_errors": "This method missed our own marks against measurements. In r²SCAN+rVV10, dimers' binding on metals had a median error of 47% (0.09 eV; always guessing the measured median gives 34%), too strong in 6 of 14, with the right sign in 10 of 11 changes over 0.1 eV. Lone atoms' binding, nearly all on metals, had a median error of 26% (0.53 eV; always guessing the measured median gives 15%), too strong in 21 of 26, with the right sign in 48 of 62 changes over 0.1 eV. Whether the flat cluster of six is the lower gave the observed wetting in 50 of 59 pairs, and wrongly said 'wets' in 9 and 'does not wet' in 0, while guessing that metals alone are wetted gets 50. No nitride, silica or passivated face was among these. A search of twice the effort from another seed, on 25 random pairs of this sort, ended over 0.1 eV lower for 8 of 129 structures and as much higher for 1 (by at most 1.2 eV, or 11% of that one's binding against free atoms). It found 6 forms that the first hadn't, and missed 3. With a denser mesh (and a metal one layer thicker) or a wider sheet, the binding per atom of 12 clusters of four against free atoms moved by at most 0.09 eV (2%). Heaped less flat moved by at most 0.11 eV (10% of its mean size), but for one case whose new search missed the lowest heap, by 2.0 eV.", "doubts": ["Some of these results are doubtful; see the notes after them."], "energies_eV": {"heaped less flat, for the whole cluster (positive if flat is lower)": {"r²SCAN+rVV10": -0.31, "RPBE": -0.74, "PBEsol": -0.65}, "binding per atom, against lone adatoms": {"r²SCAN+rVV10": 0.28}, "binding of the last atom, against a lone adatom": {"r²SCAN+rVV10": -0.16}, "energy per atom over the bulk metal": {"r²SCAN+rVV10": 1.2, "RPBE": 1.31, "PBEsol": 1.32}, "binding per atom, against free atoms": {"r²SCAN+rVV10": 7.16, "RPBE": 6.35, "PBEsol": 7.82}, "binding against two clusters, of 4 and 2 atoms": {"r²SCAN+rVV10": -0.35, "RPBE": -0.29, "PBEsol": -0.02}, "binding against two clusters, of 3 and 3 atoms": {"r²SCAN+rVV10": 0.06, "RPBE": 0.8, "PBEsol": 0.75}}, "agreement_on_the_sign": {"heaped less flat, for the whole cluster (positive if flat is lower)": "all 3 methods agree"}, "reacted_over_the_lowest_intact_in_r²SCAN+rVV10_eV": -4.42, "structures_in_r²SCAN+rVV10": {"surface_cell_ang": [[11.4, 0.0], [-4.37, 10.52]], "flat": {"shape": "planar", "raised_atoms": 0, "distances_between_neighbours_ang": [2.47, 2.48, 2.5, 2.5, 2.64, 2.64, 2.75, 2.9, 2.96], "each_atom's_nearest_in_the_slab_ang": ["O 2.04", "O 2.01, O 2.18", "O 1.97", "O 1.99, O 2.11", "O 2.00", "O 1.98, O 2.02"], "heights_over_the_clean_slab's_highest_atom_but_H_ang": [1.2, 0.88, 1.07, 0.93, 1.19, 0.74], "largest_move_of_a_slab_atom_but_H_ang": 0.67, "bader_charge_e": 4.8, "atoms'_Hirshfeld_moments_muB": [0.8, -0.3, 0.1, 0.1, 0.6, -0.1], "moment_of_the_cell_muB": 0.2, "work_function_eV": 4.36, "binding_within_the_cluster_lifted_off_and_frozen_eV": 18.77, "binding_of_that_frozen_cluster_to_the_slab_eV": 23.86, "distance_to_its_periodic_image_ang": 5.4, "atoms_from_its_middle_ang": ["W -3.12 0.72 0.20", "W -1.13 -0.71 -0.13", "W 1.08 0.73 0.07", "W -1.11 2.19 -0.07", "W 3.11 -0.73 0.19", "W 1.17 -2.21 -0.26"], "nearest_slab_atoms_ang": ["O 1.71 2.34 -0.88", "O 1.08 -4.13 -0.74", "O -0.93 4.05 -0.76", "O 4.25 0.55 -0.86", "O -1.60 -2.52 -0.87", "O 0.77 -1.96 -2.23", "O -4.14 -0.70 -0.84", "O -0.61 1.83 -2.08", "O -1.87 -0.24 -2.12", "Ir 2.78 -1.80 -2.20", "Ir 0.15 -0.04 -2.25", "Ir -2.62 1.69 -2.13", "Ir -0.40 -3.60 -2.16", "O -4.61 1.59 -2.05", "O 2.10 0.06 -2.56", "Ir 0.53 3.46 -2.15", "O 4.75 -1.73 -2.11", "Ir -3.04 -1.85 -2.18", "Ir 3.16 1.67 -2.19", "O 3.39 -3.72 -2.02", "O -3.26 3.60 -2.05"]}, "heaped": {"shape": "three-dimensional", "raised_atoms": 1, "distances_between_neighbours_ang": [2.46, 2.49, 2.49, 2.56, 2.59, 2.6, 2.69, 2.74, 2.78, 3.22, 3.3], "each_atom's_nearest_in_the_slab_ang": ["O 1.95", "O 1.96", "O 2.03, O 2.28", "O 1.96, O 2.04", "O 1.92, O 1.99", "Ir 4.07"], "heights_over_the_clean_slab's_highest_atom_but_H_ang": [1.0, 0.77, 0.99, 0.7, 0.5, 2.6], "largest_move_of_a_slab_atom_but_H_ang": 0.71, "bader_charge_e": 4.73, "atoms'_Hirshfeld_moments_muB": [0.9, -0.1, 0.6, 0.0, 0.6, 0.1], "moment_of_the_cell_muB": 1.8, "work_function_eV": 4.04, "binding_within_the_cluster_lifted_off_and_frozen_eV": 19.42, "binding_of_that_frozen_cluster_to_the_slab_eV": 23.51, "distance_to_its_periodic_image_ang": 6.2, "atoms_from_its_middle_ang": ["W 2.39 -0.35 -0.09", "W 0.44 1.14 -0.32", "W -1.69 -0.63 -0.10", "W 0.35 -2.16 -0.40", "W -1.84 2.55 -0.59", "W 0.34 -0.55 1.50"], "nearest_slab_atoms_ang": ["O -1.63 4.45 -0.74", "O 3.68 0.87 -0.89", "O 0.21 -4.07 -0.80", "O 1.15 2.90 -0.85", "O -1.37 1.98 -2.45", "O -2.45 -2.31 -0.93", "O -0.03 -1.79 -2.37", "O -2.71 -0.04 -2.05", "Ir -3.41 1.89 -2.21", "Ir -0.24 3.69 -2.21", "Ir -0.67 0.09 -2.39", "Ir 1.97 -1.61 -2.33", "Ir -1.21 -3.42 -2.24", "O 1.29 0.23 -2.80", "Ir 2.35 1.87 -2.22", "O 3.94 -1.51 -2.31", "O -4.05 3.80 -2.19", "O 2.60 -3.52 -2.10", "Ir -3.85 -1.66 -2.27"]}, "reacted": {"shape": "a line", "distances_between_neighbours_ang": [2.45, 2.81, 2.91, 3.0, 3.07], "each_atom's_nearest_in_the_slab_ang": ["O 1.91, O 1.94, O 1.98", "O 1.92, O 1.94, O 2.00", "O 1.90, O 1.94, O 2.04", "O 1.88, O 2.07", "O 1.90, O 2.08", "O 1.89"], "heights_over_the_clean_slab's_highest_atom_but_H_ang": [0.37, 0.5, 0.52, 0.46, 0.5, 1.11], "slab_bonds_parted": {"Ir–O": 6}, "largest_move_of_a_slab_atom_but_H_ang": 2.08, "bader_charge_e": 9.17, "atoms'_Hirshfeld_moments_muB": [0.5, 0.0, 0.0, 0.0, -0.3, 1.0], "moment_of_the_cell_muB": -3.4, "work_function_eV": 4.42, "distance_to_its_periodic_image_ang": 4.9, "atoms_from_its_middle_ang": ["W -6.09 4.07 -0.21", "W -3.57 2.45 -0.08", "W -1.03 0.73 -0.06", "W 1.37 -0.92 -0.12", "W 3.77 -2.38 -0.07", "W 5.56 -3.94 0.54"], "nearest_slab_atoms_ang": ["O 0.28 -0.06 1.15", "O 6.64 -2.68 -0.37", "O 4.19 -0.55 -0.31", "O -2.19 1.74 1.06", "O -4.88 3.33 1.07", "O -6.45 5.96 -0.45", "O -6.20 3.80 -2.17", "O -3.59 2.12 -2.06", "O -0.96 0.35 -2.06", "O 1.58 -1.36 -2.13", "O 4.28 -3.17 -1.93", "Ir -2.56 3.86 -1.70", "Ir 0.25 1.95 -1.65", "Ir 4.96 -5.05 -1.50", "Ir 2.23 -3.24 -1.72", "Ir 2.71 0.30 -1.72", "Ir -4.96 5.45 -1.88", "Ir -0.41 -1.55 -1.74", "Ir 5.47 -1.51 -1.73", "Ir -2.95 0.23 -1.68", "Ir -8.18 3.69 -1.64", "Ir -5.57 1.92 -1.74", "O 6.94 -4.98 -1.84", "O -7.55 1.82 -1.42", "O -4.89 0.09 -1.41", "O 0.30 -3.42 -1.47", "O -2.35 -1.70 -1.45", "O 2.91 -5.12 -1.36", "Ir 8.03 -3.38 -1.71"]}}, "lone_adatom": {"binding_against_the_free_atom_eV": {"r²SCAN+rVV10": 6.88}, "in_r²SCAN+rVV10": {"each_atom's_nearest_in_the_slab_ang": ["O 1.78, O 1.96, O 2.03"], "heights_over_the_clean_slab's_highest_atom_but_H_ang": [0.43], "largest_move_of_a_slab_atom_but_H_ang": 1.05, "bader_charge_e": 1.9, "atoms'_Hirshfeld_moments_muB": [0.8], "moment_of_the_cell_muB": 1.6, "work_function_eV": 5.52}}, "free_atom's_unpaired_electrons": {"r²SCAN+rVV10": 6.0, "RPBE": 6.0, "PBEsol": 6.0}, "bulk_metal_cohesive_energy_eV": {"r²SCAN+rVV10": 8.35, "RPBE": 7.66, "PBEsol": 9.14}, "clean_slab_in_r²SCAN+rVV10": {"work_function_eV": 6.09}, "other_runs": "Those of the lone adatom, the clean slab and the other references are in this pair's record of two atoms, and each smaller cluster's in its own.", "notes_on_the_results": {"doubts": ["Under the lone adatom, a slab atom over 4.5 Å away moved by 0.5 Å, so its energy may include a change of the surface itself.", "Under the flat cluster, a slab atom over 4.5 Å away moved by 0.4 Å, so its energy may include a change of the surface itself.", "Under the heaped cluster, a slab atom over 4.5 Å away moved by 0.5 Å, so its energy may include a change of the surface itself.", "With 4 and 6 W a learned potential gave a lower structure that came too near its periodic image, such as an endless chain, so a larger cell may hold a lower and longer shape.", "With 1, 3, 4, 5 and 6 W a reacted structure lies lower in r²SCAN+rVV10, so the intact ones that the energies use are only metastable."]}, "run_times": ["relaxations with a learned potential, and not DFT, 5 runs (114 atoms): 2 to 35 s each on one shared H100.", "search for a cluster's structures on the learned potential PET-MAD-S v1.6.0 (114 atoms): 1,584 s on 8 vCPUs (AMD EPYC).", "search for a cluster's structures on the learned potential PET-OMat-S v1.0.0 (114 atoms): 560 s on 8 vCPUs (AMD EPYC).", "r²SCAN+rVV10 points of a first look at a cluster, in the DFT code, 12 runs (114 atoms): 154 to 639 s each on 16 vCPUs (AMD EPYC, AMD EPYC 9755, Intel Xeon, Intel Xeon 6975P-C).", "r²SCAN+rVV10 points of a first look at a cluster (first steps chosen on PET-MAD-S v1.6.0, corrected to them), in the DFT code, 10 runs (114 atoms): 261 to 917 s each on 16 vCPUs (AMD EPYC, AMD EPYC 9755, Intel Xeon, Intel Xeon 6975P-C).", "r²SCAN+rVV10 points of a first look at a cluster (first steps chosen on PET-OMat-S v1.0.0, corrected to them), in the DFT code, 6 runs (114 atoms): 258 to 586 s each on 16 vCPUs (AMD EPYC, AMD EPYC 9755, Intel Xeon, Intel Xeon 6975P-C).", "r²SCAN+rVV10 points that relax a cluster, in the DFT code, 7 runs (114 atoms): 405 to 3,055 s each on 16 vCPUs (AMD EPYC, Intel Xeon).", "r²SCAN+rVV10 points that relax a cluster (first steps chosen on PET-OMat-S v1.0.0, corrected to them), in the DFT code (114 atoms): 1,336 s on 16 vCPUs (Intel Xeon).", "r²SCAN+rVV10 points that relax a cluster (first steps chosen on PET-MAD-S v1.6.0, corrected to them), in the DFT code (114 atoms): 342 s on 16 vCPUs (AMD EPYC).", "r²SCAN+rVV10 points that relax a cluster, with the search for lower states, in the DFT code, 2 runs (114 atoms): 2,763 to 2,783 s each on 32 vCPUs (AMD EPYC, Intel Xeon).", "r²SCAN+rVV10 points that relax a cluster, with the search for lower states (first steps chosen on PET-OMat-S v1.0.0, corrected to them), in the DFT code (114 atoms): 2,100 s on 32 vCPUs (AMD EPYC).", "r²SCAN+rVV10 points that relax a cluster, with the search for lower states (first steps chosen on PET-MAD-S v1.6.0, corrected to them), in the DFT code (114 atoms): 1,515 s on 32 vCPUs (Intel Xeon).", "RPBE points that relax a cluster, with the search for lower states, in the DFT code, 2 runs (114 atoms): 811 to 1,433 s each on 32 vCPUs (AMD EPYC, Intel Xeon).", "PBEsol points that relax a cluster, with the search for lower states, in the DFT code, 2 runs (114 atoms): 791 to 1,065 s each on 32 vCPUs (AMD EPYC).", "r²SCAN+rVV10 single points of a cluster lifted off its slab, with the search for lower states, in the DFT code, 2 runs (6 atoms): 634 to 1,153 s each on 8 vCPUs (AMD EPYC, Intel Xeon)."]}